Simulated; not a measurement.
{"property": "local vibrational modes of a defect", "host": "wurtzite AlN", "formula": "AlN", "defect": "Hf on a site of Al paired with O on a site of N", "symbol": "Hf_Al–O_N", "charge": "-1", "space_group_of_the_host": "P6_3mc", "series": ["Local modes of O on a site of N paired with another defect, in wurtzite AlN", "Local modes of Hf_Al–O_N in wurtzite AlN, by charge", "Local modes of Hf_Al–O_N(-1) across hosts"], "method": "Every value is calculated by DFT, and not measured, in the plane-wave PAW program VASP 6.6.1, and is in the meta-GGA r²SCAN unless it's under another method's name. The cell has 72 sites, on the lattice of r²SCAN in our DFT code, with one mean-value k-point, a cutoff of 500 eV and the PAW files Al, Hf_sv_GW, N_GW_new and O_GW_new. Its charge has a uniform background, and its forces no correction for that. Each run began with a rough one in PBEsol, from neutral atoms, whose mismatch in charge can set off a BRMIX warning there. The form and spin that it starts from were the lowest at this charge in HSE06, in a search of many sites, shapes and spins in our DFT code, on an earlier build, in which this charge is stable for some Fermi levels. That leaves out states whose carrier spreads into the host's bands. Such a search misses a lower form in about 4% of cases. r²SCAN relaxed that start, and moved the light atom (O#1) by ±0.02 Å along three axes. The other force constants began as the perfect supercell's in r²SCAN, with guessed springs for new bonds. Those that a local mode needs were then calculated, by further moves along it, until at least 95% of it lay along calculated moves. That analysis is by our own code. To compare methods, the screened hybrid HSE06 and the GGAs PBEsol and RPBE were each set to relax the defect in that cell, and to move one light atom there along its stiffest axis. All keep that one lattice. Each method's own would change its values. There is no dispersion term, spin–orbit coupling, temperature or zero-point expansion of the lattice.", "lab_check": "For modes of heavier atoms, r²SCAN passed a check against 45 measured lines in semiconductors, with none in an oxide. It found no mode for one. Its harmonic values of the rest were 2.0% off on average and 9% at worst, and its changes between defects in one host were 8% off, with the right sign in 269 of the 270 that were over 3%. HSE06 was about 2% off, and PBEsol and RPBE 3 to 4% too low. Over both H and heavier atoms, 45 isotope shifts were 4.6% off. Most of the measured lines were read in abstracts, reviews and tables, and no mode in a gap of the host's bands was among them.", "known_error": "In 95 defects in oxides, nitrides and other crystals with wide gaps, a cell of about twice this size changed local modes by 0.5% on average and 2.6% at most, but for one that relaxed otherwise. A 2×2×2 k-mesh changed those of about 120 defects by 0.2% on average and 3% at most. Harder PAW files at 950 eV changed 115 defects' modes by 0.5% on average and 7% at most. Moving every atom changed three defects' by at most 0.2%. A mode near a band's edge can count as local in one cell and not in another, and one can be missed if it's weakly localised, above all in a gap, or if it lies mostly on a displaced neighbour. Under 1,000 cm⁻¹ HSE06's values, which come from its forces, are now and then rough. ", "definitions": "A local mode here lies outside the perfect crystal's phonon bands (over 1% above their top, or in a gap and 2.5% clear of them), and has at least 30% of its kinetic energy on the light atoms and their neighbours. The defect's other atoms may have modes of their own, which are given apart, and only where they were calculated and lie over 2% above the bands. The point group is that of the atoms within about 3 Å of the defect, to 0.05 Å. Modes that it makes degenerate are given as one, at their mean, since the cell's shape and its k-points can split them, and can lower the point group too. Wavenumbers are harmonic unless they're called anharmonic, and are for each element's commonest isotope. Whether a mode shows in infrared absorption or Raman scattering isn't calculated. A light atom's force constants and own wavenumbers are with every other atom held, along its three principal axes, and aren't lines of a spectrum. Its quartiles are those of the wavenumbers among which its kinetic energy along that axis is shared once all atoms move. Inside the host's bands these are rough, since they rest mostly on the perfect crystal's force constants, and are no sharp lines. A small v is a vacancy.", "structure_in_r²SCAN": {"shape": "One O lies between the sites, with 3 Al at 1.78 to 1.94 Å and 1 Hf at 2.09 Å. One Hf lies 0.37 Å from a 4-fold site of Al, with 4 N at 2.08 to 2.85 Å, 1 O at 2.09 Å and 1 Al at 2.70 Å. A 4-fold site of N is empty, 1.07 Å from the O and 1.63 Å from the Hf. Those two atoms are 2.09 Å apart.", "point_group": "Cs", "atoms_Å": {"O#1": "0.000 0.000 0.000", "Al#2": "1.364 -1.104 -0.319", "Al#3": "-0.283 1.732 -0.320", "Al#4": "-0.237 -0.133 1.921", "Hf#5": "-1.687 -0.976 -0.752"}, "largest_force_left_eV/Å": 0.007}, "electrons_in_r²SCAN": {"net_spin_μB": 1, "moments_in_the_atoms'_spheres_μB": {"Hf#5": 0.38}, "least_gap_within_one_spin_at_the_k_point_eV": 1.54, "energies_of_other_net_spins_above_it_unrelaxed_eV": {"3 μB": 1.97}}, "top_of_the_host's_phonon_bands_in_r²SCAN": "898 cm⁻¹, from the force constants of a perfect cell of 160 sites. Those lack the long-range field of the longest longitudinal optical waves, which may lie higher, or in a gap. Without that field a gap among the optical bands can also close, and a mode in it then isn't listed.", "local_modes": "In r²SCAN none was found about O#1, whose motion is shared among the host's own modes, or only weakly localised.", "light_atoms_in_r²SCAN": [{"atom": "O#1", "neighbours_Å": {"Al#2": 1.784, "Al#3": 1.784, "Al#4": 1.94, "Hf#5": 2.089}, "principal_axes": [{"axis": "-0.50 0.86 0.00", "force_constant_eV/Å²": 29.0, "own_wavenumber_cm⁻¹": 703, "quartiles_cm⁻¹": [500, 740, 860]}, {"axis": "-0.68 -0.40 -0.61", "force_constant_eV/Å²": 19.8, "own_wavenumber_cm⁻¹": 580, "quartiles_cm⁻¹": [520, 540, 570]}, {"axis": "0.53 0.31 -0.79", "force_constant_eV/Å²": 12.9, "own_wavenumber_cm⁻¹": 468, "quartiles_cm⁻¹": [350, 420, 540]}]}], "own_wavenumber_of_O#1_along_its_stiffest_axis": {"by_method_cm⁻¹": {"r²SCAN": 703, "HSE06": 695, "PBEsol": 683, "RPBE": 692}, "methods'_range_as_%_of_their_mean": 2.8}, "bonds_by_method_Å": {"mean from O#1 to Al#2 and Al#3": {"r²SCAN": 1.784, "HSE06": 1.785, "PBEsol": 1.79, "RPBE": 1.789}}, "host_crystal": {"primitive_cell_Å": ["3.1071 0.0000 0.0000", "-1.5536 2.6908 0.0000", "0.0000 0.0000 4.9789"], "supercell_matrices": {"72 sites": [[-3, -1, -1], [3, 1, -1], [0, -3, 1]]}}, "run_times": ["r²SCAN relaxation, force constants and local modes, in VASP, in the small cell (72 atoms): 1,866 s on 16 vCPUs (Intel Xeon).", "HSE06 relaxation and displacements, in VASP, in the small cell (72 atoms): 839 s on 32 vCPUs (AMD EPYC).", "PBEsol relaxation and displacements, in VASP, in the small cell (72 atoms): 337 s on 16 vCPUs (Intel Xeon).", "RPBE relaxation and displacements, in VASP, in the small cell (72 atoms): 331 s on 16 vCPUs (Intel Xeon).", "r²SCAN single point at another spin, in VASP, in the small cell (72 atoms): 130 s on 16 vCPUs (AMD EPYC)."]}